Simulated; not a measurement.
{"series": "Thermal ALD on D0₂₃-ZrAl₃(110) with Al(CH3)3 and then H2", "what_changes": "the metal's precursor", "about": "These values are gathered from the members' own records, and the series may have further members that aren't given here. A pair of members is compared in the methods that have both. The methods disagree on it if two put it in opposite orders, each by more than any stated margin, and it's otherwise too close to tell if one is within that margin. Signs are counted likewise. A percentage is null where the mean size is within the margin. Agreement between methods doesn't show that they're right.", "quantities": [{"quantity": "the lowest temperature at which the film grows, limited or not, in K", "methods_and_checks": ["Our own mean-field simulations of thermal ALD on one face of the film, every 25 °C from 50 to 650 °C, with rate constants from plane-wave DFT: rev-vdW-DF2's structures and vibrations, and each functional's single points. Doses are 10 Pa of the precursor for 2 s and 100 Pa of each co-reactant for 10 s. optB88-vdW is close kin to rev-vdW-DF2, and RPBE has no dispersion, which can give a molecule a false barrier to landing. The model has only the film's own surface and buries free carbon only where a quantity says so, so it can miss the decomposition that ends a real window. It assumes that by-products never return, so that an uphill cycle can run, that a dose of Si or B limits itself, and that just one layer of a compound film can react in a cycle, and mixes freely. It also assumes that H and a co-reactant's own species don't crowd the precursor's, though in DFT's layers they do. Many windows rest on that, so a note gives rev-vdW-DF2's value with shared crowding where it differs. Each cycle has its own list of steps, whose choice can change a carbon-bearing precursor's growth hundreds of times, and decide whether there is any. A full layer can jam, since a step's products need their whole size in it, which can give a false lack of growth. Growth can be very sensitive to those sizes: making one residue 7% smaller cut one cycle's a hundredfold, and giving fragments that differ only in H their own sizes, in place of one, moved some onsets by over 200 K, in several functionals alike. Growth counts as the film's where it's near its composition, the precursor doesn't go on depositing with its residues, and no one foreign solid stays favoured, with over one atom a nm² of its foreign elements on the face, through all the doses (in unlimited growth, the precursor's) of the last cycle, or of most of the last ones where they swing. One usually is after some dose, so a real film may be impure. Growth doesn't count as self-limited where a longer dose of the precursor, or of a co-reactant with Al or Zn, was found to raise the deposit steeply, to several layers. All four functionals put every checked deposition from a halide, a carbonyl or RuO4 too far uphill, by about half of its enthalpy's mean size, so a lack of growth, or etching, may be false even where they agree. This model missed our pass mark against published processes (70% of each outcome right, and temperatures within 50 K, better than guessing their median and 75% in order). So did an earlier version, whose cases guided its changes. It ran at its own doses, on flat faces, and is fitted to no case, but wasn't built blind to any. Growth counted, self-limited or not, at any temperature that the paper tried, unless one foreign solid stayed favoured. The figures are rev-vdW-DF2's. Its new cases are too few for a pass. Of 6 processes that grew the metal, it grew it in 3, but all of those are just old cases with one more dose. In 6 that grew an oxide or a nitride, it grew no metal, but nothing else either. For 7 precursors, its temperatures of decomposition were a mean 219 K from the published ones (42% of the absolute temperature; +162 K with its sign), or 120 K (23%; +40 K) if their carbon can become graphite, against 85 K for guessing their median. Many of the published ones are only upper bounds, and one is disputed. On the old cases, which are no test of the changes, it grew the metal in 19 of the 24 that did (RPBE in 4, and rev-vdW-DF2 in 2 if every adsorbate crowds every other), and wrongly in 3 of the 11 that didn't. It was off by 78 K (16%; +58 K) in 18 lowest reported temperatures of growth, against 47 K for guessing, and by 267 K (50%; +255 K) in 8 of decomposition, or 126 K (24%; +37 K) with graphite, against 86 K. Temperatures outside 50 to 650 °C count as those ends, and without graphite 9 of the 15 precursors didn't decompose below 650 °C. Most of the processes that grew the metal burn the ligands of Ru, Rh or Ir, and none confirms the model's growth from a chloride, or of a silicide or an aluminide. The model also missed our pass mark on published processes for Co, Cu, Ni, Pt, W and four nitrides, with no silicide or aluminide among them. They were listed beforehand, but the model was then changed after runs on closely related cycles, and a few weren't calculated. In rev-vdW-DF2 it grew the metal in 13 of 15 that did (7 if every adsorbate crowds every other, and 4 in RPBE), though two of those were only a Cu precursor's own decomposition. The count stayed at 13 until more of nitrogen's steps were added, which made it 14, but that came after these results had been seen, so the gain is no test. It grew the metal in just 2 of 12 more that had been set aside as poorer tests. It grew a conducting nitride in 2 of 10 that did, and only from 450 °C. Of 28 that gave an oxide, another nitride or nothing, it wrongly grew the conductor in 11 (4 with that crowding), and nothing in 14. With O₂ or O₃ as the only co-reactant, all 12 processes of Co, Cu, Ni and W really gave oxides, but it gave the metal in 7. It was off by a mean 122 K (23% of the absolute temperature; +89 K with its sign) in 11 lowest reported temperatures of growth, most of all on the nitrides, against 79 K for guessing their median. In 11 temperatures of decomposition, many only bounds and none on Cu or Ni, it was off by 264 K (51%; +264 K), or 135 K (26%; +84 K) with graphite, against 66 K. Those figures count as 650 °C the 2 that didn't grow below that, and the 7 that didn't decompose (1 with graphite)."], "members": [{"member": "Zr(CH3)2Cp2", "note": "None up to 923 K in rev-vdW-DF2, r²SCAN+rVV10, optB88-vdW and RPBE. With shared crowding, 823 K. The precursor's carbon has no sink in the model's main runs, so any that stays shuts the face, and limits the growth by assumption. A lack of deposition by the precursor alone, or a window's upper end, is therefore no sign that it's stable. In the other limit, if its carbon can also become graphite with no barrier, which may be too easy, the precursor alone first goes on depositing at 500 °C in rev-vdW-DF2. Only bare C atoms and chains become graphite, so any other fragments can jam the face, and delay that by over 100 K."}, {"member": "Zr(CH3O)(MeCp)2(CH3)", "note": "None up to 923 K in rev-vdW-DF2, r²SCAN+rVV10, optB88-vdW and RPBE. The precursor's carbon has no sink in the model's main runs, so any that stays shuts the face, and limits the growth by assumption. A lack of deposition by the precursor alone, or a window's upper end, is therefore no sign that it's stable. In the other limit, if its carbon can also become graphite with no barrier, which may be too easy, the precursor alone still stops up to 650 °C in rev-vdW-DF2. Other residues, or fragments that don't reach bare C, can still shut the face, so that is no sign of stability either."}, {"member": "Zr(N(CH3)2)3Cp", "note": "None up to 923 K in rev-vdW-DF2, r²SCAN+rVV10, optB88-vdW and RPBE. The precursor's carbon has no sink in the model's main runs, so any that stays shuts the face, and limits the growth by assumption. A lack of deposition by the precursor alone, or a window's upper end, is therefore no sign that it's stable. In the other limit, if its carbon can also become graphite with no barrier, which may be too easy, the precursor alone first goes on depositing at 500 °C in rev-vdW-DF2. Only bare C atoms and chains become graphite, so any other fragments can jam the face, and delay that by over 100 K."}, {"member": "Zr(N(CH3)2)4", "note": "None up to 923 K in rev-vdW-DF2, r²SCAN+rVV10, optB88-vdW and RPBE. The cycles already deposit from 798 K in optB88-vdW (solid ZrC), and only the favouring of that solid keeps this from counting. How much of it would form wasn't calculated. Any metal from the precursor by itself grows at this compound face's rates, though it would soon cover the face, so such growth may be false. The precursor's carbon has no sink in the model's main runs, so any that stays shuts the face, and limits the growth by assumption. A lack of deposition by the precursor alone, or a window's upper end, is therefore no sign that it's stable. In the other limit, if its carbon can also become graphite with no barrier, which may be too easy, the precursor alone first goes on depositing at 225 °C in rev-vdW-DF2. Only bare C atoms and chains become graphite, so any other fragments can jam the face, and delay that by over 100 K. In rev-vdW-DF2 at 325 to 400 °C a dose converts or removes nearly all of the main solid in the one layer within reach, so with a deeper reach it might go on. Near or below the simulated amounts of N*, DFT's layers rebuild the face or react, so their saturation is unsure, and a real face may go on reacting."}, {"member": "ZrBr4", "note": "None up to 923 K in r²SCAN+rVV10 and optB88-vdW. The cycles already deposit from 548 K in rev-vdW-DF2 (solid ZrC), 523 K in r²SCAN+rVV10 (solid ZrC) and 648 K in optB88-vdW (solid ZrC), and only the favouring of that solid keeps this from counting. How much of it would form wasn't calculated. In rev-vdW-DF2 at 300 and 350 to 400 °C a dose converts or removes nearly all of the main solid in the one layer within reach, so with a deeper reach it might go on.", "rev-vdW-DF2": 723.0, "RPBE": 623.0}, {"member": "ZrCl4", "note": "None up to 923 K in r²SCAN+rVV10 and optB88-vdW. The cycles already deposit from 548 K in rev-vdW-DF2 (solid ZrC), 548 K in r²SCAN+rVV10 (solid C) and 648 K in optB88-vdW (solid ZrC), and only the favouring of that solid keeps this from counting. How much of it would form wasn't calculated. In rev-vdW-DF2 at 400 °C a dose converts or removes nearly all of the main solid in the one layer within reach, so with a deeper reach it might go on.", "rev-vdW-DF2": 723.0, "RPBE": 623.0}, {"member": "ZrCp2Cl2", "note": "None up to 923 K in rev-vdW-DF2, r²SCAN+rVV10, optB88-vdW and RPBE. With shared crowding, 848 K. The precursor's carbon has no sink in the model's main runs, so any that stays shuts the face, and limits the growth by assumption. A lack of deposition by the precursor alone, or a window's upper end, is therefore no sign that it's stable. In the other limit, if its carbon can also become graphite with no barrier, which may be too easy, the precursor alone first goes on depositing at 375 °C in rev-vdW-DF2. Only bare C atoms and chains become graphite, so any other fragments can jam the face, and delay that by over 100 K."}, {"member": "ZrCpCl3", "note": "None up to 923 K in rev-vdW-DF2, r²SCAN+rVV10, optB88-vdW and RPBE. The precursor's carbon has no sink in the model's main runs, so any that stays shuts the face, and limits the growth by assumption. A lack of deposition by the precursor alone, or a window's upper end, is therefore no sign that it's stable. In the other limit, if its carbon can also become graphite with no barrier, which may be too easy, the precursor alone first goes on depositing at 450 °C in rev-vdW-DF2. Only bare C atoms and chains become graphite, so any other fragments can jam the face, and delay that by over 100 K."}, {"member": "ZrF4", "note": "None up to 923 K in r²SCAN+rVV10 and optB88-vdW. The cycles already deposit from 598 K in rev-vdW-DF2 (solid C), 598 K in r²SCAN+rVV10 (solid C) and 673 K in optB88-vdW (solid ZrC), and only the favouring of that solid keeps this from counting. How much of it would form wasn't calculated. AlF or AlF3 or ZrF3 leaves as fast as its vapour pressure in the model allows at 300 to 325 and 400 °C in rev-vdW-DF2; 425 to 600 °C in r²SCAN+rVV10; 450 to 475 °C in optB88-vdW. That rate is an upper bound, and the pressure can be several powers of ten off, so any etching, onset or end of growth there is unsure. In rev-vdW-DF2 ZrF4's dose is over 10,000 times its vapour pressure at 50 to 225 °C, so it would probably just condense there. The model doesn't let it, so any growth there may be false.", "rev-vdW-DF2": 723.0, "RPBE": 623.0}, {"member": "ZrI4", "note": "None up to 923 K in r²SCAN+rVV10 and optB88-vdW. The cycles already deposit from 548 K in rev-vdW-DF2 (solid ZrC), 373 K in r²SCAN+rVV10 (solid ZrC) and 648 K in optB88-vdW (solid ZrC), and only the favouring of that solid keeps this from counting. How much of it would form wasn't calculated. In rev-vdW-DF2 at 300 to 400 °C a dose converts or removes nearly all of the main solid in the one layer within reach, so with a deeper reach it might go on.", "rev-vdW-DF2": 723.0, "RPBE": 573.0}], "agreement": {"RPBE against rev-vdW-DF2": {"on_each_member's_sign": {"agree": 4, "disagree": 0}, "on_each_pair's_order": {"agree": 0, "disagree": 0, "too_close_to_tell": 6}, "mean_difference": -112.0, "mean_absolute_difference_as_percent_of_the_mean_size": 15.6, "mean_absolute_difference_in_changes_between_members_as_percent_of_their_mean_size": null}}}, {"quantity": "the lowest temperature at which one dose of the precursor by itself leaves a C atom a nm² in broken ligands, in K", "methods_and_checks": ["Our own mean-field simulations of thermal ALD on one face of the film, every 25 °C from 50 to 650 °C, with rate constants from plane-wave DFT: rev-vdW-DF2's structures and vibrations, and each functional's single points. Doses are 10 Pa of the precursor for 2 s and 100 Pa of each co-reactant for 10 s. optB88-vdW is close kin to rev-vdW-DF2, and RPBE has no dispersion, which can give a molecule a false barrier to landing. The model has only the film's own surface and buries free carbon only where a quantity says so, so it can miss the decomposition that ends a real window. It assumes that by-products never return, so that an uphill cycle can run, that a dose of Si or B limits itself, and that just one layer of a compound film can react in a cycle, and mixes freely. It also assumes that H and a co-reactant's own species don't crowd the precursor's, though in DFT's layers they do. Many windows rest on that, so a note gives rev-vdW-DF2's value with shared crowding where it differs. Each cycle has its own list of steps, whose choice can change a carbon-bearing precursor's growth hundreds of times, and decide whether there is any. A full layer can jam, since a step's products need their whole size in it, which can give a false lack of growth. Growth can be very sensitive to those sizes: making one residue 7% smaller cut one cycle's a hundredfold, and giving fragments that differ only in H their own sizes, in place of one, moved some onsets by over 200 K, in several functionals alike. Growth counts as the film's where it's near its composition, the precursor doesn't go on depositing with its residues, and no one foreign solid stays favoured, with over one atom a nm² of its foreign elements on the face, through all the doses (in unlimited growth, the precursor's) of the last cycle, or of most of the last ones where they swing. One usually is after some dose, so a real film may be impure. Growth doesn't count as self-limited where a longer dose of the precursor, or of a co-reactant with Al or Zn, was found to raise the deposit steeply, to several layers. All four functionals put every checked deposition from a halide, a carbonyl or RuO4 too far uphill, by about half of its enthalpy's mean size, so a lack of growth, or etching, may be false even where they agree. This model missed our pass mark against published processes (70% of each outcome right, and temperatures within 50 K, better than guessing their median and 75% in order). So did an earlier version, whose cases guided its changes. It ran at its own doses, on flat faces, and is fitted to no case, but wasn't built blind to any. Growth counted, self-limited or not, at any temperature that the paper tried, unless one foreign solid stayed favoured. The figures are rev-vdW-DF2's. Its new cases are too few for a pass. Of 6 processes that grew the metal, it grew it in 3, but all of those are just old cases with one more dose. In 6 that grew an oxide or a nitride, it grew no metal, but nothing else either. For 7 precursors, its temperatures of decomposition were a mean 219 K from the published ones (42% of the absolute temperature; +162 K with its sign), or 120 K (23%; +40 K) if their carbon can become graphite, against 85 K for guessing their median. Many of the published ones are only upper bounds, and one is disputed. On the old cases, which are no test of the changes, it grew the metal in 19 of the 24 that did (RPBE in 4, and rev-vdW-DF2 in 2 if every adsorbate crowds every other), and wrongly in 3 of the 11 that didn't. It was off by 78 K (16%; +58 K) in 18 lowest reported temperatures of growth, against 47 K for guessing, and by 267 K (50%; +255 K) in 8 of decomposition, or 126 K (24%; +37 K) with graphite, against 86 K. Temperatures outside 50 to 650 °C count as those ends, and without graphite 9 of the 15 precursors didn't decompose below 650 °C. Most of the processes that grew the metal burn the ligands of Ru, Rh or Ir, and none confirms the model's growth from a chloride, or of a silicide or an aluminide. The model also missed our pass mark on published processes for Co, Cu, Ni, Pt, W and four nitrides, with no silicide or aluminide among them. They were listed beforehand, but the model was then changed after runs on closely related cycles, and a few weren't calculated. In rev-vdW-DF2 it grew the metal in 13 of 15 that did (7 if every adsorbate crowds every other, and 4 in RPBE), though two of those were only a Cu precursor's own decomposition. The count stayed at 13 until more of nitrogen's steps were added, which made it 14, but that came after these results had been seen, so the gain is no test. It grew the metal in just 2 of 12 more that had been set aside as poorer tests. It grew a conducting nitride in 2 of 10 that did, and only from 450 °C. Of 28 that gave an oxide, another nitride or nothing, it wrongly grew the conductor in 11 (4 with that crowding), and nothing in 14. With O₂ or O₃ as the only co-reactant, all 12 processes of Co, Cu, Ni and W really gave oxides, but it gave the metal in 7. It was off by a mean 122 K (23% of the absolute temperature; +89 K with its sign) in 11 lowest reported temperatures of growth, most of all on the nitrides, against 79 K for guessing their median. In 11 temperatures of decomposition, many only bounds and none on Cu or Ni, it was off by 264 K (51%; +264 K), or 135 K (26%; +84 K) with graphite, against 66 K. Those figures count as 650 °C the 2 that didn't grow below that, and the 7 that didn't decompose (1 with graphite)."], "members": [{"member": "Zr(CH3)2Cp2", "note": "None up to 923 K in RPBE. With shared crowding, 398 K. The precursor's carbon has no sink in the model's main runs, so any that stays shuts the face, and limits the growth by assumption. A lack of deposition by the precursor alone, or a window's upper end, is therefore no sign that it's stable. In the other limit, if its carbon can also become graphite with no barrier, which may be too easy, the precursor alone first goes on depositing at 500 °C in rev-vdW-DF2. Only bare C atoms and chains become graphite, so any other fragments can jam the face, and delay that by over 100 K.", "rev-vdW-DF2": 373.0, "r²SCAN+rVV10": 398.0, "optB88-vdW": 423.0}, {"member": "Zr(CH3O)(MeCp)2(CH3)", "note": "None up to 923 K in RPBE. With shared crowding, 423 K. The precursor's carbon has no sink in the model's main runs, so any that stays shuts the face, and limits the growth by assumption. A lack of deposition by the precursor alone, or a window's upper end, is therefore no sign that it's stable. In the other limit, if its carbon can also become graphite with no barrier, which may be too easy, the precursor alone still stops up to 650 °C in rev-vdW-DF2. Other residues, or fragments that don't reach bare C, can still shut the face, so that is no sign of stability either.", "rev-vdW-DF2": 398.0, "r²SCAN+rVV10": 398.0, "optB88-vdW": 423.0}, {"member": "Zr(N(CH3)2)3Cp", "note": "None up to 923 K in RPBE. With shared crowding, 548 K. The precursor's carbon has no sink in the model's main runs, so any that stays shuts the face, and limits the growth by assumption. A lack of deposition by the precursor alone, or a window's upper end, is therefore no sign that it's stable. In the other limit, if its carbon can also become graphite with no barrier, which may be too easy, the precursor alone first goes on depositing at 500 °C in rev-vdW-DF2. Only bare C atoms and chains become graphite, so any other fragments can jam the face, and delay that by over 100 K.", "rev-vdW-DF2": 523.0, "r²SCAN+rVV10": 548.0, "optB88-vdW": 498.0}, {"member": "Zr(N(CH3)2)4", "note": "None up to 923 K in RPBE. With shared crowding, 373 K. Any metal from the precursor by itself grows at this compound face's rates, though it would soon cover the face, so such growth may be false. The precursor's carbon has no sink in the model's main runs, so any that stays shuts the face, and limits the growth by assumption. A lack of deposition by the precursor alone, or a window's upper end, is therefore no sign that it's stable. In the other limit, if its carbon can also become graphite with no barrier, which may be too easy, the precursor alone first goes on depositing at 225 °C in rev-vdW-DF2. Only bare C atoms and chains become graphite, so any other fragments can jam the face, and delay that by over 100 K. Near or below the simulated amounts of N*, DFT's layers rebuild the face or react, so their saturation is unsure, and a real face may go on reacting.", "rev-vdW-DF2": 348.0, "r²SCAN+rVV10": 423.0, "optB88-vdW": 348.0}, {"member": "ZrCp2Cl2", "note": "None up to 923 K in RPBE. With shared crowding, 398 K. The precursor's carbon has no sink in the model's main runs, so any that stays shuts the face, and limits the growth by assumption. A lack of deposition by the precursor alone, or a window's upper end, is therefore no sign that it's stable. In the other limit, if its carbon can also become graphite with no barrier, which may be too easy, the precursor alone first goes on depositing at 375 °C in rev-vdW-DF2. Only bare C atoms and chains become graphite, so any other fragments can jam the face, and delay that by over 100 K.", "rev-vdW-DF2": 373.0, "r²SCAN+rVV10": 398.0, "optB88-vdW": 423.0}, {"member": "ZrCpCl3", "note": "None up to 923 K in RPBE. With shared crowding, 373 K. The precursor's carbon has no sink in the model's main runs, so any that stays shuts the face, and limits the growth by assumption. A lack of deposition by the precursor alone, or a window's upper end, is therefore no sign that it's stable. In the other limit, if its carbon can also become graphite with no barrier, which may be too easy, the precursor alone first goes on depositing at 450 °C in rev-vdW-DF2. Only bare C atoms and chains become graphite, so any other fragments can jam the face, and delay that by over 100 K.", "rev-vdW-DF2": 473.0, "r²SCAN+rVV10": 498.0, "optB88-vdW": 473.0}], "agreement": {"all methods": {"on_each_member's_sign": {"agree": 6, "disagree": 0}, "on_each_pair's_order": {"agree": 8, "disagree": 0, "too_close_to_tell": 7}}, "r²SCAN+rVV10 against rev-vdW-DF2": {"on_each_member's_sign": {"agree": 6, "disagree": 0}, "on_each_pair's_order": {"agree": 9, "disagree": 0, "too_close_to_tell": 6}, "mean_difference": 29.2, "mean_absolute_difference_as_percent_of_the_mean_size": 7.0, "mean_absolute_difference_in_changes_between_members_as_percent_of_their_mean_size": 31.2}, "optB88-vdW against rev-vdW-DF2": {"on_each_member's_sign": {"agree": 6, "disagree": 0}, "on_each_pair's_order": {"agree": 9, "disagree": 0, "too_close_to_tell": 6}, "mean_difference": 16.7, "mean_absolute_difference_as_percent_of_the_mean_size": 6.0, "mean_absolute_difference_in_changes_between_members_as_percent_of_their_mean_size": 45.8}}}, {"quantity": "the lowest temperature at which the precursor by itself goes on depositing if its carbon can also become graphite with no barrier, in K", "methods_and_checks": ["Our own mean-field simulations of thermal ALD on one face of the film, every 25 °C from 50 to 650 °C, with rate constants from plane-wave DFT: rev-vdW-DF2's structures and vibrations, and each functional's single points. Doses are 10 Pa of the precursor for 2 s and 100 Pa of each co-reactant for 10 s. optB88-vdW is close kin to rev-vdW-DF2, and RPBE has no dispersion, which can give a molecule a false barrier to landing. The model has only the film's own surface and buries free carbon only where a quantity says so, so it can miss the decomposition that ends a real window. It assumes that by-products never return, so that an uphill cycle can run, that a dose of Si or B limits itself, and that just one layer of a compound film can react in a cycle, and mixes freely. It also assumes that H and a co-reactant's own species don't crowd the precursor's, though in DFT's layers they do. Many windows rest on that, so a note gives rev-vdW-DF2's value with shared crowding where it differs. Each cycle has its own list of steps, whose choice can change a carbon-bearing precursor's growth hundreds of times, and decide whether there is any. A full layer can jam, since a step's products need their whole size in it, which can give a false lack of growth. Growth can be very sensitive to those sizes: making one residue 7% smaller cut one cycle's a hundredfold, and giving fragments that differ only in H their own sizes, in place of one, moved some onsets by over 200 K, in several functionals alike. Growth counts as the film's where it's near its composition, the precursor doesn't go on depositing with its residues, and no one foreign solid stays favoured, with over one atom a nm² of its foreign elements on the face, through all the doses (in unlimited growth, the precursor's) of the last cycle, or of most of the last ones where they swing. One usually is after some dose, so a real film may be impure. Growth doesn't count as self-limited where a longer dose of the precursor, or of a co-reactant with Al or Zn, was found to raise the deposit steeply, to several layers. All four functionals put every checked deposition from a halide, a carbonyl or RuO4 too far uphill, by about half of its enthalpy's mean size, so a lack of growth, or etching, may be false even where they agree. This model missed our pass mark against published processes (70% of each outcome right, and temperatures within 50 K, better than guessing their median and 75% in order). So did an earlier version, whose cases guided its changes. It ran at its own doses, on flat faces, and is fitted to no case, but wasn't built blind to any. Growth counted, self-limited or not, at any temperature that the paper tried, unless one foreign solid stayed favoured. The figures are rev-vdW-DF2's. Its new cases are too few for a pass. Of 6 processes that grew the metal, it grew it in 3, but all of those are just old cases with one more dose. In 6 that grew an oxide or a nitride, it grew no metal, but nothing else either. For 7 precursors, its temperatures of decomposition were a mean 219 K from the published ones (42% of the absolute temperature; +162 K with its sign), or 120 K (23%; +40 K) if their carbon can become graphite, against 85 K for guessing their median. Many of the published ones are only upper bounds, and one is disputed. On the old cases, which are no test of the changes, it grew the metal in 19 of the 24 that did (RPBE in 4, and rev-vdW-DF2 in 2 if every adsorbate crowds every other), and wrongly in 3 of the 11 that didn't. It was off by 78 K (16%; +58 K) in 18 lowest reported temperatures of growth, against 47 K for guessing, and by 267 K (50%; +255 K) in 8 of decomposition, or 126 K (24%; +37 K) with graphite, against 86 K. Temperatures outside 50 to 650 °C count as those ends, and without graphite 9 of the 15 precursors didn't decompose below 650 °C. Most of the processes that grew the metal burn the ligands of Ru, Rh or Ir, and none confirms the model's growth from a chloride, or of a silicide or an aluminide. The model also missed our pass mark on published processes for Co, Cu, Ni, Pt, W and four nitrides, with no silicide or aluminide among them. They were listed beforehand, but the model was then changed after runs on closely related cycles, and a few weren't calculated. In rev-vdW-DF2 it grew the metal in 13 of 15 that did (7 if every adsorbate crowds every other, and 4 in RPBE), though two of those were only a Cu precursor's own decomposition. The count stayed at 13 until more of nitrogen's steps were added, which made it 14, but that came after these results had been seen, so the gain is no test. It grew the metal in just 2 of 12 more that had been set aside as poorer tests. It grew a conducting nitride in 2 of 10 that did, and only from 450 °C. Of 28 that gave an oxide, another nitride or nothing, it wrongly grew the conductor in 11 (4 with that crowding), and nothing in 14. With O₂ or O₃ as the only co-reactant, all 12 processes of Co, Cu, Ni and W really gave oxides, but it gave the metal in 7. It was off by a mean 122 K (23% of the absolute temperature; +89 K with its sign) in 11 lowest reported temperatures of growth, most of all on the nitrides, against 79 K for guessing their median. In 11 temperatures of decomposition, many only bounds and none on Cu or Ni, it was off by 264 K (51%; +264 K), or 135 K (26%; +84 K) with graphite, against 66 K. Those figures count as 650 °C the 2 that didn't grow below that, and the 7 that didn't decompose (1 with graphite)."], "members": [{"member": "Zr(CH3)2Cp2", "note": "No temperature can be given in RPBE. The precursor's carbon has no sink in the model's main runs, so any that stays shuts the face, and limits the growth by assumption. A lack of deposition by the precursor alone, or a window's upper end, is therefore no sign that it's stable. In the other limit, if its carbon can also become graphite with no barrier, which may be too easy, the precursor alone first goes on depositing at 500 °C in rev-vdW-DF2. Only bare C atoms and chains become graphite, so any other fragments can jam the face, and delay that by over 100 K.", "rev-vdW-DF2": 773.0, "r²SCAN+rVV10": 823.0, "optB88-vdW": 748.0}, {"member": "Zr(CH3O)(MeCp)2(CH3)", "note": "No temperature can be given in rev-vdW-DF2, r²SCAN+rVV10, optB88-vdW and RPBE. The precursor's carbon has no sink in the model's main runs, so any that stays shuts the face, and limits the growth by assumption. A lack of deposition by the precursor alone, or a window's upper end, is therefore no sign that it's stable. In the other limit, if its carbon can also become graphite with no barrier, which may be too easy, the precursor alone still stops up to 650 °C in rev-vdW-DF2. Other residues, or fragments that don't reach bare C, can still shut the face, so that is no sign of stability either."}, {"member": "Zr(N(CH3)2)3Cp", "note": "No temperature can be given in RPBE. The precursor's carbon has no sink in the model's main runs, so any that stays shuts the face, and limits the growth by assumption. A lack of deposition by the precursor alone, or a window's upper end, is therefore no sign that it's stable. In the other limit, if its carbon can also become graphite with no barrier, which may be too easy, the precursor alone first goes on depositing at 500 °C in rev-vdW-DF2. Only bare C atoms and chains become graphite, so any other fragments can jam the face, and delay that by over 100 K.", "rev-vdW-DF2": 773.0, "r²SCAN+rVV10": 823.0, "optB88-vdW": 748.0}, {"member": "Zr(N(CH3)2)4", "note": "No temperature can be given in RPBE. Any metal from the precursor by itself grows at this compound face's rates, though it would soon cover the face, so such growth may be false. The precursor's carbon has no sink in the model's main runs, so any that stays shuts the face, and limits the growth by assumption. A lack of deposition by the precursor alone, or a window's upper end, is therefore no sign that it's stable. In the other limit, if its carbon can also become graphite with no barrier, which may be too easy, the precursor alone first goes on depositing at 225 °C in rev-vdW-DF2. Only bare C atoms and chains become graphite, so any other fragments can jam the face, and delay that by over 100 K. Near or below the simulated amounts of N*, DFT's layers rebuild the face or react, so their saturation is unsure, and a real face may go on reacting.", "rev-vdW-DF2": 498.0, "r²SCAN+rVV10": 573.0, "optB88-vdW": 498.0}, {"member": "ZrCp2Cl2", "note": "No temperature can be given in RPBE. The precursor's carbon has no sink in the model's main runs, so any that stays shuts the face, and limits the growth by assumption. A lack of deposition by the precursor alone, or a window's upper end, is therefore no sign that it's stable. In the other limit, if its carbon can also become graphite with no barrier, which may be too easy, the precursor alone first goes on depositing at 375 °C in rev-vdW-DF2. Only bare C atoms and chains become graphite, so any other fragments can jam the face, and delay that by over 100 K.", "rev-vdW-DF2": 648.0, "r²SCAN+rVV10": 698.0, "optB88-vdW": 723.0}, {"member": "ZrCpCl3", "note": "No temperature can be given in RPBE. The precursor's carbon has no sink in the model's main runs, so any that stays shuts the face, and limits the growth by assumption. A lack of deposition by the precursor alone, or a window's upper end, is therefore no sign that it's stable. In the other limit, if its carbon can also become graphite with no barrier, which may be too easy, the precursor alone first goes on depositing at 450 °C in rev-vdW-DF2. Only bare C atoms and chains become graphite, so any other fragments can jam the face, and delay that by over 100 K.", "rev-vdW-DF2": 723.0, "r²SCAN+rVV10": 748.0, "optB88-vdW": 723.0}], "agreement": {"all methods": {"on_each_member's_sign": {"agree": 5, "disagree": 0}, "on_each_pair's_order": {"agree": 4, "disagree": 0, "too_close_to_tell": 6}}, "r²SCAN+rVV10 against rev-vdW-DF2": {"on_each_member's_sign": {"agree": 5, "disagree": 0}, "on_each_pair's_order": {"agree": 9, "disagree": 0, "too_close_to_tell": 1}, "mean_difference": 50.0, "mean_absolute_difference_as_percent_of_the_mean_size": 7.3, "mean_absolute_difference_in_changes_between_members_as_percent_of_their_mean_size": 14.8}, "optB88-vdW against rev-vdW-DF2": {"on_each_member's_sign": {"agree": 5, "disagree": 0}, "on_each_pair's_order": {"agree": 4, "disagree": 0, "too_close_to_tell": 6}, "mean_difference": 5.0, "mean_absolute_difference_as_percent_of_the_mean_size": 3.7, "mean_absolute_difference_in_changes_between_members_as_percent_of_their_mean_size": 33.3}}}, {"quantity": "the width of the film's window of self-limited growth up to 400 °C, in K (25 for each temperature in it)", "methods_and_checks": ["Our own mean-field simulations of thermal ALD on one face of the film, every 25 °C from 50 to 650 °C, with rate constants from plane-wave DFT: rev-vdW-DF2's structures and vibrations, and each functional's single points. Doses are 10 Pa of the precursor for 2 s and 100 Pa of each co-reactant for 10 s. optB88-vdW is close kin to rev-vdW-DF2, and RPBE has no dispersion, which can give a molecule a false barrier to landing. The model has only the film's own surface and buries free carbon only where a quantity says so, so it can miss the decomposition that ends a real window. It assumes that by-products never return, so that an uphill cycle can run, that a dose of Si or B limits itself, and that just one layer of a compound film can react in a cycle, and mixes freely. It also assumes that H and a co-reactant's own species don't crowd the precursor's, though in DFT's layers they do. Many windows rest on that, so a note gives rev-vdW-DF2's value with shared crowding where it differs. Each cycle has its own list of steps, whose choice can change a carbon-bearing precursor's growth hundreds of times, and decide whether there is any. A full layer can jam, since a step's products need their whole size in it, which can give a false lack of growth. Growth can be very sensitive to those sizes: making one residue 7% smaller cut one cycle's a hundredfold, and giving fragments that differ only in H their own sizes, in place of one, moved some onsets by over 200 K, in several functionals alike. Growth counts as the film's where it's near its composition, the precursor doesn't go on depositing with its residues, and no one foreign solid stays favoured, with over one atom a nm² of its foreign elements on the face, through all the doses (in unlimited growth, the precursor's) of the last cycle, or of most of the last ones where they swing. One usually is after some dose, so a real film may be impure. Growth doesn't count as self-limited where a longer dose of the precursor, or of a co-reactant with Al or Zn, was found to raise the deposit steeply, to several layers. All four functionals put every checked deposition from a halide, a carbonyl or RuO4 too far uphill, by about half of its enthalpy's mean size, so a lack of growth, or etching, may be false even where they agree. This model missed our pass mark against published processes (70% of each outcome right, and temperatures within 50 K, better than guessing their median and 75% in order). So did an earlier version, whose cases guided its changes. It ran at its own doses, on flat faces, and is fitted to no case, but wasn't built blind to any. Growth counted, self-limited or not, at any temperature that the paper tried, unless one foreign solid stayed favoured. The figures are rev-vdW-DF2's. Its new cases are too few for a pass. Of 6 processes that grew the metal, it grew it in 3, but all of those are just old cases with one more dose. In 6 that grew an oxide or a nitride, it grew no metal, but nothing else either. For 7 precursors, its temperatures of decomposition were a mean 219 K from the published ones (42% of the absolute temperature; +162 K with its sign), or 120 K (23%; +40 K) if their carbon can become graphite, against 85 K for guessing their median. Many of the published ones are only upper bounds, and one is disputed. On the old cases, which are no test of the changes, it grew the metal in 19 of the 24 that did (RPBE in 4, and rev-vdW-DF2 in 2 if every adsorbate crowds every other), and wrongly in 3 of the 11 that didn't. It was off by 78 K (16%; +58 K) in 18 lowest reported temperatures of growth, against 47 K for guessing, and by 267 K (50%; +255 K) in 8 of decomposition, or 126 K (24%; +37 K) with graphite, against 86 K. Temperatures outside 50 to 650 °C count as those ends, and without graphite 9 of the 15 precursors didn't decompose below 650 °C. Most of the processes that grew the metal burn the ligands of Ru, Rh or Ir, and none confirms the model's growth from a chloride, or of a silicide or an aluminide. The model also missed our pass mark on published processes for Co, Cu, Ni, Pt, W and four nitrides, with no silicide or aluminide among them. They were listed beforehand, but the model was then changed after runs on closely related cycles, and a few weren't calculated. In rev-vdW-DF2 it grew the metal in 13 of 15 that did (7 if every adsorbate crowds every other, and 4 in RPBE), though two of those were only a Cu precursor's own decomposition. The count stayed at 13 until more of nitrogen's steps were added, which made it 14, but that came after these results had been seen, so the gain is no test. It grew the metal in just 2 of 12 more that had been set aside as poorer tests. It grew a conducting nitride in 2 of 10 that did, and only from 450 °C. Of 28 that gave an oxide, another nitride or nothing, it wrongly grew the conductor in 11 (4 with that crowding), and nothing in 14. With O₂ or O₃ as the only co-reactant, all 12 processes of Co, Cu, Ni and W really gave oxides, but it gave the metal in 7. It was off by a mean 122 K (23% of the absolute temperature; +89 K with its sign) in 11 lowest reported temperatures of growth, most of all on the nitrides, against 79 K for guessing their median. In 11 temperatures of decomposition, many only bounds and none on Cu or Ni, it was off by 264 K (51%; +264 K), or 135 K (26%; +84 K) with graphite, against 66 K. Those figures count as 650 °C the 2 that didn't grow below that, and the 7 that didn't decompose (1 with graphite)."], "members": [{"member": "Zr(CH3)2Cp2", "note": "The precursor's carbon has no sink in the model's main runs, so any that stays shuts the face, and limits the growth by assumption. A lack of deposition by the precursor alone, or a window's upper end, is therefore no sign that it's stable. In the other limit, if its carbon can also become graphite with no barrier, which may be too easy, the precursor alone first goes on depositing at 500 °C in rev-vdW-DF2. Only bare C atoms and chains become graphite, so any other fragments can jam the face, and delay that by over 100 K.", "rev-vdW-DF2": 0.0, "r²SCAN+rVV10": 0.0, "optB88-vdW": 0.0, "RPBE": 0.0}, {"member": "Zr(CH3O)(MeCp)2(CH3)", "note": "The precursor's carbon has no sink in the model's main runs, so any that stays shuts the face, and limits the growth by assumption. A lack of deposition by the precursor alone, or a window's upper end, is therefore no sign that it's stable. In the other limit, if its carbon can also become graphite with no barrier, which may be too easy, the precursor alone still stops up to 650 °C in rev-vdW-DF2. Other residues, or fragments that don't reach bare C, can still shut the face, so that is no sign of stability either.", "rev-vdW-DF2": 0.0, "r²SCAN+rVV10": 0.0, "optB88-vdW": 0.0, "RPBE": 0.0}, {"member": "Zr(N(CH3)2)3Cp", "note": "The precursor's carbon has no sink in the model's main runs, so any that stays shuts the face, and limits the growth by assumption. A lack of deposition by the precursor alone, or a window's upper end, is therefore no sign that it's stable. In the other limit, if its carbon can also become graphite with no barrier, which may be too easy, the precursor alone first goes on depositing at 500 °C in rev-vdW-DF2. Only bare C atoms and chains become graphite, so any other fragments can jam the face, and delay that by over 100 K.", "rev-vdW-DF2": 0.0, "r²SCAN+rVV10": 0.0, "optB88-vdW": 0.0, "RPBE": 0.0}, {"member": "Zr(N(CH3)2)4", "note": "Any metal from the precursor by itself grows at this compound face's rates, though it would soon cover the face, so such growth may be false. The precursor's carbon has no sink in the model's main runs, so any that stays shuts the face, and limits the growth by assumption. A lack of deposition by the precursor alone, or a window's upper end, is therefore no sign that it's stable. In the other limit, if its carbon can also become graphite with no barrier, which may be too easy, the precursor alone first goes on depositing at 225 °C in rev-vdW-DF2. Only bare C atoms and chains become graphite, so any other fragments can jam the face, and delay that by over 100 K. In rev-vdW-DF2 at 325 to 400 °C a dose converts or removes nearly all of the main solid in the one layer within reach, so with a deeper reach it might go on. Near or below the simulated amounts of N*, DFT's layers rebuild the face or react, so their saturation is unsure, and a real face may go on reacting.", "rev-vdW-DF2": 0.0, "r²SCAN+rVV10": 0.0, "optB88-vdW": 0.0, "RPBE": 0.0}, {"member": "ZrBr4", "note": "In rev-vdW-DF2 at 300 and 350 to 400 °C a dose converts or removes nearly all of the main solid in the one layer within reach, so with a deeper reach it might go on.", "rev-vdW-DF2": 0.0, "r²SCAN+rVV10": 0.0, "optB88-vdW": 0.0}, {"member": "ZrCl4", "note": "In rev-vdW-DF2 at 400 °C a dose converts or removes nearly all of the main solid in the one layer within reach, so with a deeper reach it might go on.", "rev-vdW-DF2": 0.0, "r²SCAN+rVV10": 0.0, "optB88-vdW": 0.0}, {"member": "ZrCp2Cl2", "note": "The precursor's carbon has no sink in the model's main runs, so any that stays shuts the face, and limits the growth by assumption. A lack of deposition by the precursor alone, or a window's upper end, is therefore no sign that it's stable. In the other limit, if its carbon can also become graphite with no barrier, which may be too easy, the precursor alone first goes on depositing at 375 °C in rev-vdW-DF2. Only bare C atoms and chains become graphite, so any other fragments can jam the face, and delay that by over 100 K.", "rev-vdW-DF2": 0.0, "r²SCAN+rVV10": 0.0, "optB88-vdW": 0.0, "RPBE": 0.0}, {"member": "ZrCpCl3", "note": "The precursor's carbon has no sink in the model's main runs, so any that stays shuts the face, and limits the growth by assumption. A lack of deposition by the precursor alone, or a window's upper end, is therefore no sign that it's stable. In the other limit, if its carbon can also become graphite with no barrier, which may be too easy, the precursor alone first goes on depositing at 450 °C in rev-vdW-DF2. Only bare C atoms and chains become graphite, so any other fragments can jam the face, and delay that by over 100 K.", "rev-vdW-DF2": 0.0, "r²SCAN+rVV10": 0.0, "optB88-vdW": 0.0, "RPBE": 0.0}, {"member": "ZrF4", "note": "AlF or AlF3 or ZrF3 leaves as fast as its vapour pressure in the model allows at 300 to 325 and 400 °C in rev-vdW-DF2; 425 to 600 °C in r²SCAN+rVV10; 450 to 475 °C in optB88-vdW. That rate is an upper bound, and the pressure can be several powers of ten off, so any etching, onset or end of growth there is unsure. In rev-vdW-DF2 ZrF4's dose is over 10,000 times its vapour pressure at 50 to 225 °C, so it would probably just condense there. The model doesn't let it, so any growth there may be false.", "rev-vdW-DF2": 0.0, "r²SCAN+rVV10": 0.0, "optB88-vdW": 0.0}, {"member": "ZrI4", "note": "In rev-vdW-DF2 at 300 to 400 °C a dose converts or removes nearly all of the main solid in the one layer within reach, so with a deeper reach it might go on.", "rev-vdW-DF2": 0.0, "r²SCAN+rVV10": 0.0, "optB88-vdW": 0.0}]}]}